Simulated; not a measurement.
{"formula": "La2NiIr3", "space_group": "R-3m", "property": "plasma frequency and Fermi velocity", "method": {"name": "r²SCAN", "program": "The DFT code and BoltzTraP2 26.3.1", "known_error": "In our tests on 28 metals, its plasma frequencies missed the measured ones by 13% in the median and were mostly too high, most of all in the magnets Fe and FeSn, at 1.7 and 2.6 times the measured."}, "notes": ["BoltzTraP2 interpolated the bands from 580 irreducible k-points. The sums over the Fermi surface are at 300 K, without spin–orbit coupling. The plasma frequency is Drude's, unscreened. All electrons are taken to have one mean free path λ, which isn't calculated. Correlations that make electrons heavier are left out."], "values": {"plasma_frequency_eV": 3.36, "rms_fermi_velocity_1e5_m_per_s": 3.78, "resistivity_times_mean_free_path_1e-16_ohm_m2": 17.3, "lowest_plasma_frequency_eV": 3.33, "highest_plasma_frequency_eV": 3.37, "resistivity_times_mean_free_path_along_best_axis_1e-16_ohm_m2": 16.8, "resistivity_times_mean_free_path_along_worst_axis_1e-16_ohm_m2": 17.6}, "structure": {"cell": {"a": 5.482, "c": 12.662}, "sites": [["La", "6c", 0, 0, 0.3736], ["Ni", "3a", 0, 0, 0], ["Ir", "9d", 0.5, 0, 0.5]], "relaxed_in": "r²SCAN", "starting_structure": "a guess, made by putting other elements into another crystal's structure, and relaxing or resizing it with learned potentials"}, "ground_state": {"method": "r²SCAN", "program": "dft", "energy_above_hull_meV_per_atom": 0, "magnetic_order": "none"}, "notes_on_the_results": {"notes": ["The plasma frequency is 3.37 eV in the ab plane and 3.33 along c, with a root mean square of 3.36. On their own k-mesh, these sums have 0.55 states per eV and atom at the Fermi level.", "The resistivity times λ is 17.6 × 10⁻¹⁶ Ω m² in the ab plane and 16.8 along c, with a harmonic mean of 17.3."]}, "run_times": {"this_property": ["r²SCAN single point with band energies, 2 runs (6 atoms, 500 k-points): 15 s (bands at 85 k-points) and 22 s (bands at 231 k-points) on 4 vCPUs (AMD EPYC).", "r²SCAN single point with band energies, 3 runs (6 atoms, 500 k-points): from 10 s to 11 s (both of those: bands at 320 k-points) on 16 vCPUs (AMD EPYC), summing to 32 s.", "BoltzTraP2, band interpolation and Boltzmann transport, 3 runs (6 atoms): from 3 s (5 bands, 85 irreducible k-points) to 6 s (6 bands, 580 irreducible k-points) on 4 vCPUs (Intel Xeon), summing to 12 s.", "Together these used 12 vCPU-minutes."]}}